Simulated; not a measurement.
{"material": "R-3m BaNiF₆(11-20) on P6₃/mmc GaS(0001)", "family": "junctions of semiconductors and insulators", "design": {"substrate": "GaS", "film": "BaNiF6", "fit": 1}, "method": "One abrupt interface between two stoichiometric slabs in vacuum, at 0 K, with the film strained to the substrate. Indices are on the axes of each space group's standard setting. Each crystal was relaxed beforehand in r²SCAN+rVV10 in VASP. The learned potential PET-MAD ranked its faces and endings, and with D3 chose the arrangement, and but for magnetic metals and some other magnets set the film's thinning and inner displacements and each slab's far face, which DFT holds as they are. r²SCAN+rVV10 in our DFT code (PAW, 480 eV, dipole correction) relaxed up to 6 Å on each side of the interface, and the same atoms of each slab alone, for up to three pairs of endings. The values are those of the pair with the highest work of separation less the cost of its two cuts, which is the potential's less what the bare slabs gain in DFT. Band edges are those of the unstrained bulk crystals in HSE06, plus any spin–orbit shift from r²SCAN in VASP, lined up by the atoms' potentials in each slab's middle, and followed to the interface along any field there.", "check_against_measurements": {"summary": "The valence offsets were compared with published measurements on 103 pairs, whatever face was measured, and the conduction offsets on 40, many of them derived from measured gaps. They were 0.91 and 0.93 eV off (root mean square). Half of the valence offsets were within 0.38 eV, but 19 missed by over 1 eV, and the worst by 3.9 eV. Sorted afterwards, those with a face that is said to be made neutral by a partly filled plane, or with a warning of a field, did no better than predicting no change, and those with a gap of over 6 eV were about 1.2 eV off. The work and the dipole are unchecked. About a fifth of the library was added after this comparison: most of its magnets, ordered alloys and semimetals, every crystal of over 24 atoms, and those with Pr, Nd or a noble gas.", "properties": {"valence offset": {"bar": "missed, with a mean error in a change of 0.92 eV, against a bar of 0.35 and 1.76 for predicting no change", "least_change_taken_as_resolved": "0.95 eV"}, "conduction offset": {"bar": "missed, with a mean error in a change of 0.70 eV, against a bar of 0.35 and 1.42 for predicting no change", "least_change_taken_as_resolved": "0.95 eV"}}}, "warnings": ["Nothing tests how far the two crystals would react in time, or whether this interface could be grown. Other faces, endings or oxygen contents can give very different values."], "caution": "Some of these results are doubtful; see the notes after them.", "substrate": {"formula": "GaS", "space_group": "P6_3/mmc", "lattice_lengths_A": [3.578, 3.578, 15.471], "face": "(0001)", "cells_in_the_ending": 1, "outer_planes_before_relaxing": "S, Ga at 1.1 Å", "on_the_relaxed_bare_face": "each element's outermost atom lies at a depth of 0.0 Å for S and 1.1 Å for Ga", "hse06_gap_eV": 2.28, "r2scan_rvv10_gap_without_spin_orbit_coupling_eV": 1.82, "spin_orbit_coupling_included": true, "bare_ionisation_energy_eV": 6.06, "bare_electron_affinity_eV": 3.79}, "film": {"formula": "BaNiF6", "space_group": "R-3m", "lattice_lengths_A": [7.248, 7.248, 6.913], "face": "(11-20)", "cells_in_the_ending": 1, "outer_planes_before_relaxing": "F₂, BaNiF₂ at 1.2 Å, F₂ at 2.5 Å", "on_the_relaxed_bare_face": "each element's outermost atom lies at a depth of 0.0 Å for F, 1.2 Å for Ni and 1.3 Å for Ba", "note": "The lattice lengths are the unstrained crystal's, and the bare levels the strained film's.", "hse06_gap_eV": 3.98, "r2scan_rvv10_gap_without_spin_orbit_coupling_eV": 2.13, "spin_orbit_coupling_included": true, "bare_ionisation_energy_eV": 10.57, "bare_electron_affinity_eV": 6.59}, "fit": "3 cells of BaNiF₆(11-20) on 8 of GaS(0001), with [0001] along [11-20], in 88.7 Å² and 216 atoms; the film is strained by +3.5% and −1.2% in the plane and −0.3% along its normal", "values": {"valence_offset_eV": -3.39, "conduction_offset_eV": -1.69, "work_of_separation_J_per_m2": 0.26, "shortest_distance_across_A": 2.76, "interface_dipole_eV": 1.11, "alignment": "staggered (type II), with the lower conduction edge in BaNiF₆ and the higher valence edge in GaS"}, "standard_errors": {"valence_offset_eV": 0.2, "conduction_offset_eV": 0.2, "interface_dipole_eV": 0.2}, "definitions": {"valence_offset_eV": "The film's valence edge less the substrate's.", "conduction_offset_eV": "The film's conduction edge less the substrate's.", "work_of_separation_J_per_m2": "The energy to part the interface into two relaxed slabs, with the film still strained.", "shortest_distance_across_A": "The shortest distance between an atom of the substrate and one of the film.", "interface_dipole_eV": "How far joining raises the film's levels against the substrate's, from where a common vacuum level puts them.", "standard_errors": "Rough allowances for tied endings, a field in a slab, charge in r²SCAN's bands or a semimetal's gap on the k-mesh. They aren't statistical, and leave out the method's own error."}, "search": ["the learned potential PET-MAD, with D3's dispersion, relaxed 32 placings, and has a work of separation of 0.40 J/m² for this one", "GaS ends, before relaxing and in one cell of its face, in S, Ga at 1.1 Å", "BaNiF₆ ends, before relaxing and in one cell of its face, in F₂, BaNiF₂ at 1.2 Å, F₂ at 2.5 Å"], "other_endings": [], "bonding": "shortest distance across 2.76 Å (F–S, the film's atom first); contacts within 1.17 times their covalent radii and 0.7 Å of both atoms' shortest: none", "structure": {"cell_A": [[7.157, 0.0, 0.0], [0.0, 12.396, 0.0], [0.0, 0.0, 53.76]], "symbols": "S Ga Ga S S Ga Ga S S Ga Ga S S Ga Ga S S Ga Ga S S Ga Ga S S Ga Ga S S Ga Ga S S Ga Ga S S Ga Ga S S Ga Ga S S Ga Ga S S Ga Ga S S Ga Ga S S Ga Ga S S Ga Ga S S Ga Ga S S Ga Ga S S Ga Ga S S Ga Ga S S Ga Ga S S Ga Ga S S Ga Ga S S Ga Ga S F F Ba Ni F F F F F F Ba Ni F F F F F F Ba Ni F F F F F F Ba Ni F F F F F F Ba Ni F F F F F F Ba Ni F F F F F F Ba Ni F F F F F F Ba Ni F F F F F F Ba Ni F F F F F F Ba Ni F F F F F F Ba Ni F F F F F F Ba Ni F F F F F F Ba Ni F F F F F F Ba Ni F F F F F F Ba Ni F F F F", "substrate_atoms": 96, "positions_from_the_learned_potential_A": [[0.0, 2.07, 7.04], [1.79, 1.04, 8.12], [1.79, 1.03, 10.57], [0.0, 2.07, 11.64], [1.79, 1.03, 14.79], [0.0, 2.07, 15.87], [0.0, 2.07, 18.3], [1.79, 1.03, 19.38], [0.0, 2.07, 22.53], [1.79, 1.03, 23.64], [1.79, 1.03, 26.12], [7.15, 2.08, 27.13], [3.58, 2.07, 7.04], [5.37, 1.04, 8.12], [5.37, 1.03, 10.57], [3.58, 2.07, 11.64], [5.37, 1.03, 14.79], [3.58, 2.07, 15.87], [3.58, 2.07, 18.3], [5.37, 1.03, 19.38], [3.58, 2.07, 22.53], [5.37, 1.04, 23.62], [5.37, 1.04, 26.07], [3.59, 2.07, 27.15], [1.79, 5.17, 7.04], [3.58, 4.13, 8.12], [3.58, 4.13, 10.57], [1.79, 5.16, 11.64], [3.58, 4.13, 14.79], [1.79, 5.16, 15.87], [1.79, 5.16, 18.3], [3.58, 4.13, 19.38], [1.79, 5.16, 22.53], [3.58, 4.13, 23.63], [3.59, 4.13, 26.09], [1.79, 5.19, 27.09], [0.0, 8.27, 7.04], [1.79, 7.23, 8.12], [1.79, 7.23, 10.57], [0.0, 8.26, 11.64], [1.79, 7.23, 14.79], [0.0, 8.26, 15.87], [0.0, 8.26, 18.3], [1.79, 7.23, 19.38], [0.0, 8.26, 22.53], [1.79, 7.23, 23.59], [1.78, 7.22, 26.0], [0.01, 8.25, 27.09], [5.37, 5.17, 7.04], [7.16, 4.13, 8.12], [0.0, 4.13, 10.57], [5.37, 5.16, 11.64], [7.16, 4.13, 14.79], [5.37, 5.16, 15.87], [5.37, 5.16, 18.3], [7.16, 4.13, 19.38], [5.37, 5.16, 22.53], [0.0, 4.13, 23.61], [0.03, 4.13, 26.04], [5.4, 5.17, 27.09], [3.58, 8.27, 7.04], [5.37, 7.23, 8.12], [5.37, 7.23, 10.57], [3.58, 8.26, 11.64], [5.37, 7.23, 14.79], [3.58, 8.26, 15.87], [3.58, 8.26, 18.3], [5.37, 7.23, 19.38], [3.58, 8.26, 22.53], [5.37, 7.23, 23.61], [5.37, 7.23, 26.05], [3.55, 8.26, 27.05], [1.79, 11.37, 7.04], [3.58, 10.33, 8.12], [3.58, 10.33, 10.57], [1.79, 11.36, 11.64], [3.58, 10.33, 14.79], [1.79, 11.36, 15.87], [1.79, 11.36, 18.3], [3.58, 10.33, 19.38], [1.79, 11.36, 22.53], [3.58, 10.33, 23.6], [3.56, 10.34, 26.03], [1.79, 11.35, 27.13], [5.37, 11.37, 7.04], [7.16, 10.33, 8.12], [0.0, 10.33, 10.57], [5.37, 11.36, 11.64], [0.0, 10.33, 14.79], [5.37, 11.36, 15.87], [5.37, 11.36, 18.3], [0.0, 10.33, 19.38], [5.37, 11.36, 22.53], [7.16, 10.33, 23.62], [7.15, 10.33, 26.08], [5.34, 11.35, 27.11], [4.22, 5.12, 46.72], [2.04, 3.79, 46.71], [4.33, 0.33, 45.35], [3.13, 4.46, 45.51], [2.08, 5.91, 45.53], [4.18, 3.01, 45.53], [2.05, 3.77, 44.24], [4.22, 5.14, 44.24], [1.81, 7.22, 43.03], [4.44, 1.69, 43.03], [1.93, 2.39, 41.83], [5.51, 2.39, 41.79], [4.45, 3.81, 41.8], [1.81, 5.1, 41.8], [4.44, 1.68, 40.56], [1.81, 7.23, 40.56], [4.2, 5.17, 39.41], [2.05, 3.74, 39.41], [4.32, 0.33, 38.18], [3.13, 4.46, 38.18], [2.05, 5.87, 38.18], [4.2, 3.05, 38.18], [2.05, 3.74, 36.95], [4.2, 5.17, 36.95], [1.81, 7.23, 35.8], [4.44, 1.68, 35.8], [1.93, 2.4, 34.6], [5.51, 2.39, 34.57], [4.45, 3.83, 34.55], [1.8, 5.1, 34.55], [4.42, 1.71, 33.32], [1.82, 7.22, 33.33], [4.17, 5.13, 32.03], [2.01, 3.76, 32.09], [6.67, 4.46, 31.11], [3.06, 4.43, 30.79], [2.02, 5.9, 30.77], [4.12, 2.98, 30.74], [1.92, 3.76, 29.6], [4.11, 5.08, 29.52], [6.6, 9.25, 46.72], [4.42, 7.92, 46.71], [6.71, 4.46, 45.35], [5.52, 8.59, 45.51], [4.47, 10.04, 45.53], [6.56, 7.14, 45.53], [4.43, 7.91, 44.24], [6.6, 9.27, 44.24], [4.19, 11.35, 43.03], [6.83, 5.82, 43.03], [4.32, 6.52, 41.83], [0.74, 6.52, 41.79], [6.83, 7.95, 41.8], [4.19, 9.23, 41.8], [6.82, 5.81, 40.56], [4.2, 11.37, 40.56], [6.58, 9.3, 39.41], [4.44, 7.88, 39.41], [6.71, 4.46, 38.18], [5.51, 8.59, 38.18], [4.44, 10.0, 38.18], [6.59, 7.18, 38.18], [4.44, 7.88, 36.95], [6.58, 9.3, 36.95], [4.2, 11.37, 35.8], [6.82, 5.81, 35.8], [4.32, 6.53, 34.6], [0.74, 6.53, 34.58], [6.84, 7.95, 34.57], [4.18, 9.23, 34.54], [6.81, 5.84, 33.33], [4.21, 11.37, 33.33], [6.6, 9.25, 32.15], [4.44, 7.87, 32.07], [1.94, 8.59, 31.13], [5.54, 8.6, 30.85], [4.47, 10.05, 30.84], [6.6, 7.15, 30.77], [4.48, 7.96, 29.59], [6.65, 9.33, 29.67], [1.83, 0.99, 46.72], [6.81, 12.05, 46.71], [1.94, 8.59, 45.35], [0.75, 0.33, 45.51], [6.86, 1.78, 45.53], [1.79, 11.27, 45.53], [6.82, 12.04, 44.24], [1.83, 1.01, 44.24], [6.58, 3.09, 43.03], [2.06, 9.95, 43.03], [6.71, 10.66, 41.83], [3.13, 10.66, 41.79], [2.06, 12.08, 41.8], [6.58, 0.97, 41.8], [2.05, 9.94, 40.56], [6.58, 3.1, 40.56], [1.81, 1.04, 39.41], [6.82, 12.01, 39.41], [1.93, 8.59, 38.18], [0.74, 0.33, 38.18], [6.82, 1.74, 38.18], [1.82, 11.31, 38.18], [6.82, 12.01, 36.95], [1.81, 1.04, 36.95], [6.58, 3.1, 35.8], [2.05, 9.94, 35.8], [6.71, 10.66, 34.6], [3.12, 10.66, 34.58], [2.07, 12.1, 34.56], [6.57, 0.96, 34.53], [2.04, 9.99, 33.32], [6.59, 3.08, 33.32], [1.83, 0.96, 32.02], [6.83, 12.03, 31.95], [4.33, 0.33, 31.09], [0.77, 0.33, 30.72], [6.89, 1.81, 30.71], [1.8, 11.25, 30.66], [6.84, 12.14, 29.43], [1.91, 0.99, 29.51]], "relaxed_positions_A": [[0.0, 2.07, 7.04], [1.79, 1.04, 8.12], [1.79, 1.03, 10.57], [0.0, 2.07, 11.64], [1.79, 1.03, 14.79], [0.0, 2.07, 15.87], [0.0, 2.07, 18.3], [1.79, 1.03, 19.38], [0.0, 2.07, 22.53], [1.79, 1.04, 23.63], [1.79, 1.03, 26.1], [7.15, 2.08, 27.13], [3.58, 2.07, 7.04], [5.37, 1.04, 8.12], [5.37, 1.03, 10.57], [3.58, 2.07, 11.64], [5.37, 1.03, 14.79], [3.58, 2.07, 15.87], [3.58, 2.07, 18.3], [5.37, 1.03, 19.38], [3.58, 2.07, 22.53], [5.37, 1.04, 23.61], [5.37, 1.04, 26.05], [3.59, 2.06, 27.15], [1.79, 5.17, 7.04], [3.58, 4.13, 8.12], [3.58, 4.13, 10.57], [1.79, 5.16, 11.64], [3.58, 4.13, 14.79], [1.79, 5.16, 15.87], [1.79, 5.16, 18.3], [3.58, 4.13, 19.38], [1.79, 5.16, 22.53], [3.58, 4.13, 23.62], [3.58, 4.13, 26.08], [1.78, 5.19, 27.08], [0.0, 8.27, 7.04], [1.79, 7.23, 8.12], [1.79, 7.23, 10.57], [0.0, 8.26, 11.64], [1.79, 7.23, 14.79], [0.0, 8.26, 15.87], [0.0, 8.26, 18.3], [1.79, 7.23, 19.38], [0.0, 8.26, 22.53], [1.79, 7.23, 23.57], [1.77, 7.22, 25.98], [0.01, 8.25, 27.08], [5.37, 5.17, 7.04], [7.16, 4.13, 8.12], [0.0, 4.13, 10.57], [5.37, 5.16, 11.64], [7.16, 4.13, 14.79], [5.37, 5.16, 15.87], [5.37, 5.16, 18.3], [7.16, 4.13, 19.38], [5.37, 5.16, 22.53], [0.0, 4.13, 23.59], [0.02, 4.12, 26.02], [5.4, 5.17, 27.09], [3.58, 8.27, 7.04], [5.37, 7.23, 8.12], [5.37, 7.23, 10.57], [3.58, 8.26, 11.64], [5.37, 7.23, 14.79], [3.58, 8.26, 15.87], [3.58, 8.26, 18.3], [5.37, 7.23, 19.38], [3.58, 8.26, 22.53], [5.37, 7.23, 23.6], [5.37, 7.23, 26.04], [3.54, 8.26, 27.05], [1.79, 11.37, 7.04], [3.58, 10.33, 8.12], [3.58, 10.33, 10.57], [1.79, 11.36, 11.64], [3.58, 10.33, 14.79], [1.79, 11.36, 15.87], [1.79, 11.36, 18.3], [3.58, 10.33, 19.38], [1.79, 11.36, 22.53], [3.58, 10.34, 23.59], [3.56, 10.34, 26.02], [1.79, 11.35, 27.13], [5.37, 11.37, 7.04], [7.16, 10.33, 8.12], [0.0, 10.33, 10.57], [5.37, 11.36, 11.64], [0.0, 10.33, 14.79], [5.37, 11.36, 15.87], [5.37, 11.36, 18.3], [0.0, 10.33, 19.38], [5.37, 11.36, 22.53], [7.16, 10.33, 23.62], [7.15, 10.33, 26.06], [5.35, 11.36, 27.11], [4.22, 5.12, 46.67], [2.04, 3.79, 46.66], [4.33, 0.33, 45.3], [3.13, 4.46, 45.46], [2.09, 5.91, 45.48], [4.18, 3.01, 45.48], [2.05, 3.77, 44.19], [4.22, 5.14, 44.19], [1.81, 7.22, 42.98], [4.45, 1.69, 42.98], [1.94, 2.39, 41.78], [5.51, 2.39, 41.74], [4.45, 3.81, 41.75], [1.81, 5.1, 41.75], [4.44, 1.68, 40.51], [1.81, 7.23, 40.51], [4.2, 5.17, 39.36], [2.05, 3.74, 39.36], [4.32, 0.33, 38.13], [3.13, 4.46, 38.13], [2.05, 5.87, 38.13], [4.2, 3.05, 38.13], [2.05, 3.74, 36.9], [4.2, 5.17, 36.89], [1.81, 7.23, 35.75], [4.44, 1.68, 35.75], [1.93, 2.39, 34.49], [5.51, 2.39, 34.53], [4.44, 3.82, 34.52], [1.81, 5.1, 34.53], [4.44, 1.69, 33.29], [1.82, 7.22, 33.29], [4.18, 5.14, 32.05], [1.99, 3.79, 32.13], [6.67, 4.46, 31.02], [3.07, 4.43, 30.84], [2.04, 5.9, 30.79], [4.12, 2.98, 30.84], [1.95, 3.74, 29.67], [4.14, 5.05, 29.58], [6.61, 9.25, 46.67], [4.43, 7.92, 46.66], [6.71, 4.46, 45.3], [5.52, 8.59, 45.46], [4.47, 10.04, 45.48], [6.57, 7.14, 45.48], [4.43, 7.91, 44.19], [6.6, 9.27, 44.19], [4.2, 11.35, 42.98], [6.83, 5.82, 42.98], [4.32, 6.53, 41.78], [0.74, 6.52, 41.74], [6.83, 7.95, 41.75], [4.2, 9.23, 41.75], [6.83, 5.81, 40.51], [4.2, 11.37, 40.51], [6.59, 9.3, 39.36], [4.44, 7.88, 39.36], [6.71, 4.46, 38.13], [5.51, 8.59, 38.13], [4.44, 10.0, 38.13], [6.59, 7.18, 38.13], [4.44, 7.88, 36.9], [6.59, 9.3, 36.89], [4.2, 11.37, 35.75], [6.83, 5.81, 35.75], [4.32, 6.52, 34.51], [0.74, 6.52, 34.53], [6.83, 7.94, 34.54], [4.19, 9.24, 34.51], [6.82, 5.83, 33.29], [4.2, 11.37, 33.3], [6.63, 9.25, 32.17], [4.44, 7.88, 32.09], [1.95, 8.59, 31.04], [5.55, 8.61, 30.88], [4.48, 10.05, 30.89], [6.6, 7.16, 30.81], [4.49, 7.97, 29.62], [6.65, 9.34, 29.72], [1.83, 0.99, 46.67], [6.81, 12.05, 46.66], [1.94, 8.59, 45.3], [0.75, 0.33, 45.46], [6.86, 1.78, 45.48], [1.79, 11.27, 45.48], [6.82, 12.04, 44.19], [1.83, 1.01, 44.19], [6.58, 3.09, 42.98], [2.06, 9.95, 42.98], [6.71, 10.66, 41.78], [3.13, 10.66, 41.74], [2.06, 12.08, 41.75], [6.58, 0.97, 41.75], [2.05, 9.94, 40.51], [6.59, 3.1, 40.51], [1.81, 1.04, 39.36], [6.83, 12.01, 39.36], [1.94, 8.59, 38.13], [0.74, 0.33, 38.13], [6.82, 1.74, 38.13], [1.82, 11.31, 38.13], [6.83, 12.01, 36.9], [1.81, 1.04, 36.89], [6.59, 3.1, 35.75], [2.05, 9.94, 35.75], [6.71, 10.66, 34.5], [3.13, 10.66, 34.53], [2.06, 12.08, 34.53], [6.58, 0.97, 34.51], [2.05, 9.98, 33.28], [6.58, 3.09, 33.29], [1.85, 0.97, 32.06], [6.81, 12.04, 32.01], [4.33, 0.33, 31.0], [0.77, 0.33, 30.78], [6.9, 1.81, 30.78], [1.78, 11.25, 30.74], [6.82, 12.13, 29.53], [1.9, 0.99, 29.58]], "largest_force_eV_per_A": 0.025}, "notes_on_the_results": {"warnings": ["In the slab of BaNiF₆, the elements' potentials have shifted from the bulk's by amounts that differ by 0.26 eV, and their mean places its edges.", "In r²SCAN's narrower gaps the two crystals' bands overlap, so charge that passes between them may make the offsets too small."]}, "run_times": ["structure search with the learned potential PET-MAD and D3 (216 atoms): 429 s on 16 vCPUs (Intel Xeon).", "r²SCAN+rVV10 potentials and edges of a bulk crystal in our DFT code, 2 runs (8 atoms): 5 to 6 s each on 16 vCPUs (AMD EPYC).", "HSE06 band edges of a bulk crystal in our DFT code, 2 runs (8 atoms): 5 to 9 s each on 16 vCPUs (AMD EPYC).", "r²SCAN+rVV10 relaxation of a slab in our DFT code, 3 runs (96 to 216 atoms): 43 to 764 s each on 16 vCPUs (AMD EPYC).", "r²SCAN+rVV10 single point of a slab in our DFT code, 3 runs (96 to 216 atoms): 25 to 431 s each on 16 vCPUs (AMD EPYC)."]}